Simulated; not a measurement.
{"formula": "SrGe2As2", "space_group": "P4_2mc", "property": "band gap", "method": {"name": "HSE06, without phonons or spin–orbit coupling, but for the values that name the coupling", "program": "dft", "known_error": "In our tests on 27 semiconductors to which it gave under 1 eV, HSE06 missed the measured gap by 0.2 eV on average."}, "notes": ["HSE06's band edges were sought on its k-mesh, at points where the ground state's bands lie at or near their edges, and where its own levels pointed to a narrower gap. So a place that symmetry doesn't fix is usually taken from those bands, and is only rough.", "Coordinates of k are in the reciprocal axes of the conventional cell."], "values": {"band_gap_eV": 0.51, "gap_type": "indirect", "valence_top_at": "Γ", "conduction_bottom_at": "near k = (0.33, 0, 0)", "least_direct_gap_eV": 0.71, "least_direct_gap_at": "Γ", "band_gap_with_spin_orbit_eV": 0.51}, "structure": {"cell": {"a": 7.699, "c": 8.442}, "sites": [["Sr", "2a", 0, 0, 0], ["Sr", "2c", 0, 0.5, 0.0228], ["Ge", "4e", 0.1624, 0.5, 0.6095], ["Ge", "4e", 0.3331, 0.5, 0.365], ["As", "8f", 0.2264, 0.239, 0.7567]], "relaxed_in": "r²SCAN+rVV10", "starting_structure": "a guess, made by putting other elements into another crystal's structure, and relaxing or resizing it with learned potentials"}, "ground_state": {"method": "r²SCAN+rVV10", "program": "dft", "energy_above_hull_meV_per_atom": 28, "band_gap_eV": 0.22, "magnetic_order": "none"}, "notes_on_the_results": {"notes": ["At their nearest, the two edges' k-points lie 0.27 Å⁻¹ apart.", "Spin–orbit coupling doesn't change the gap in r²SCAN on this structure, and so is taken not to change HSE06's."]}, "run_times": {"this_property": ["HSE06 single point with band energies, 2 runs (20 atoms, 32 k-points): 39 s (bands at 2 k-points) and 51 s (bands at 3 k-points) on 32 vCPUs (AMD EPYC).", "r²SCAN single point, 2 runs (20 atoms): 19 s (3×3×3 k-mesh) and 33 s (5×5×5 k-mesh) on 4 vCPUs.", "r²SCAN single point with band energies, 3 runs (20 atoms, 48 k-points): from 12 s (bands at 17 k-points) to 25 s (bands at 54 k-points) on 16 vCPUs (AMD EPYC), summing to 52 s.", "r²SCAN+SOC single point with band energies (20 atoms, 36 k-points, with a search for the band edges over many further k-points): 2.4 min on 16 vCPUs (AMD EPYC).", "Together these used 1.7 vCPU-hours.", "Of these, the runs added for a study of the band edges with spin–orbit coupling (methods run: r²SCAN, r²SCAN+SOC) used 55 vCPU-minutes.", "A calculation may also rest on runs that weren't added for it."]}}